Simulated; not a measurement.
{"material": "R-3m RbLuSe₂(0001) on I4/mmm SrO₂(001)", "family": "junctions of semiconductors and insulators", "design": {"substrate": "SrO2", "film": "RbLuSe2", "fit": 1}, "method": "One abrupt interface between two stoichiometric slabs in vacuum, at 0 K, with the film strained to the substrate. Indices are on the axes of each space group's standard setting. Each crystal was relaxed beforehand in r²SCAN+rVV10 in VASP. The learned potential PET-MAD ranked its faces and endings, and with D3 chose the arrangement, and but for magnetic metals and some other magnets set the film's thinning and inner displacements and each slab's far face, which DFT holds as they are. r²SCAN+rVV10 in our DFT code (PAW, 480 eV, dipole correction) relaxed up to 6 Å on each side of the interface, and the same atoms of each slab alone, for up to three pairs of endings. The values are those of the pair with the highest work of separation less the cost of its two cuts, which is the potential's less what the bare slabs gain in DFT. Band edges are those of the unstrained bulk crystals in HSE06, plus any spin–orbit shift from r²SCAN in VASP, lined up by the atoms' potentials in each slab's middle, and followed to the interface along any field there.", "check_against_measurements": {"summary": "The valence offsets were compared with published measurements on 103 pairs, whatever face was measured, and the conduction offsets on 40, many of them derived from measured gaps. They were 0.91 and 0.93 eV off (root mean square). Half of the valence offsets were within 0.38 eV, but 19 missed by over 1 eV, and the worst by 3.9 eV. Sorted afterwards, those with a face that is said to be made neutral by a partly filled plane, or with a warning of a field, did no better than predicting no change, and those with a gap of over 6 eV were about 1.2 eV off. The work and the dipole are unchecked. About a fifth of the library was added after this comparison: most of its magnets, ordered alloys and semimetals, every crystal of over 24 atoms, and those with Pr, Nd or a noble gas.", "properties": {"valence offset": {"bar": "missed, with a mean error in a change of 0.92 eV, against a bar of 0.35 and 1.76 for predicting no change", "least_change_taken_as_resolved": "0.95 eV"}, "conduction offset": {"bar": "missed, with a mean error in a change of 0.70 eV, against a bar of 0.35 and 1.42 for predicting no change", "least_change_taken_as_resolved": "0.95 eV"}}}, "known_limit": "Where our DFT code holds a lanthanide's 4f shell in the core, it uses pslibrary's PAW files with an added f projector. That projector was set by agreement with VASP, so a repeat in VASP isn't wholly independent. Our DFT code often warns that a k-mesh, which is shifted off Γ, lacks the crystal's symmetry. For 107 bulk crystals with that warning, the HSE06 gaps were within 0.1 eV of VASP's. Its effect on the slabs is untested.", "warnings": ["The 4f electrons of Lu are held in the core, as for a trivalent atom, by pslibrary's PAW files with an added f projector that was set by agreement with VASP.", "Nothing tests how far the two crystals would react in time, or whether this interface could be grown. Other faces, endings or oxygen contents can give very different values."], "caution": "Some of these results are doubtful; see the notes after them.", "substrate": {"formula": "SrO2", "space_group": "I4/mmm", "lattice_lengths_A": [3.532, 3.532, 6.64], "face": "(001)", "cells_in_the_ending": 1, "outer_planes_before_relaxing": "O, Sr at 0.7 Å, O at 1.5 Å", "on_the_relaxed_bare_face": "each element's outermost atom lies at a depth of 0.0 Å for O and 0.8 Å for Sr", "hse06_gap_eV": 4.7, "r2scan_rvv10_gap_without_spin_orbit_coupling_eV": 3.46, "spin_orbit_coupling_included": true, "bare_ionisation_energy_eV": 5.97, "bare_electron_affinity_eV": 1.27}, "film": {"formula": "RbLuSe2", "space_group": "R-3m", "lattice_lengths_A": [4.111, 4.111, 23.668], "face": "(0001)", "cells_in_the_ending": 2, "outer_planes_before_relaxing": "Rb, Se₂ at 2.4 Å", "on_the_relaxed_bare_face": "each element's outermost atom lies at a depth of 0.0 Å for Rb, 2.1 Å for Se and 3.6 Å for Lu", "note": "The lattice lengths are the unstrained crystal's, and the bare levels the strained film's.", "hse06_gap_eV": 2.65, "r2scan_rvv10_gap_without_spin_orbit_coupling_eV": 2.34, "spin_orbit_coupling_included": true, "bare_ionisation_energy_eV": 1.57, "bare_electron_affinity_eV": -1.08}, "fit": "6 cells of RbLuSe₂(0001) on 7 of SrO₂(001), with [1-210] along [120], in 87.3 Å² and 198 atoms; the film is strained by +4.0% and −4.4% in the plane and +0.5% along its normal", "values": {"valence_offset_eV": 4.05, "conduction_offset_eV": 2.0, "work_of_separation_J_per_m2": 0.2, "shortest_distance_across_A": 3.11, "interface_dipole_eV": -0.35, "alignment": "staggered (type II), with the lower conduction edge in SrO₂ and the higher valence edge in RbLuSe₂"}, "standard_errors": {}, "definitions": {"valence_offset_eV": "The film's valence edge less the substrate's.", "conduction_offset_eV": "The film's conduction edge less the substrate's.", "work_of_separation_J_per_m2": "The energy to part the interface into two relaxed slabs, with the film still strained.", "shortest_distance_across_A": "The shortest distance between an atom of the substrate and one of the film.", "interface_dipole_eV": "How far joining raises the film's levels against the substrate's, from where a common vacuum level puts them."}, "search": ["the learned potential PET-MAD, with D3's dispersion, relaxed 32 placings, and has a work of separation of 0.47 J/m² for this one", "SrO₂ ends, before relaxing and in one cell of its face, in O, Sr at 0.7 Å, O at 1.5 Å", "RbLuSe₂(0001) is made neutral by a partly filled outer plane, and ends, before relaxing and in 2 cells of its face, in Rb, Se₂ at 2.4 Å"], "other_endings": [], "bonding": "shortest distance across 3.11 Å (Rb–O, the film's atom first); contacts within 1.17 times their covalent radii and 0.7 Å of both atoms' shortest: Rb–O 4.6 per nm² at 3.11–3.14 Å, Rb–Sr 3.4 per nm² at 3.47–3.66 Å", "structure": {"cell_A": [[3.532, 7.063, 0.0], [-10.595, 3.532, 0.0], [0.0, 0.0, 57.6]], "symbols": "O Sr O O Sr O O Sr O O Sr O O Sr O O Sr O O Sr O O Sr O O Sr O O Sr O O Sr O O Sr O O Sr O O Sr O O Sr O O Sr O O Sr O O Sr O O Sr O O Sr O O Sr O O Sr O O Sr O O Sr O O Sr O O Sr O O Sr O O Sr O O Sr O O Sr O O Sr O O Sr O O Sr O O Sr O O Sr O O Sr O O Sr O O Sr O O Sr O O Sr O O Sr O O Sr O Rb Se Se Lu Lu Se Se Rb Rb Se Se Lu Lu Se Se Rb Rb Se Se Lu Lu Se Se Rb Rb Se Se Lu Lu Se Se Rb Rb Se Se Lu Lu Se Se Rb Rb Se Se Lu Lu Se Se Rb Rb Se Se Lu Lu Se Se Rb Rb Se Se Lu Lu Se Se Rb Rb Se Se Lu Lu Se Se Rb", "substrate_atoms": 126, "positions_from_the_learned_potential_A": [[-3.54, 7.06, 6.93], [-5.3, 5.29, 7.72], [-3.53, 7.06, 8.43], [-5.31, 5.3, 10.28], [-7.07, 3.53, 11.03], [-5.3, 5.3, 11.77], [-7.06, 3.53, 13.59], [-5.3, 5.3, 14.34], [-7.06, 3.53, 15.09], [-5.3, 5.3, 16.91], [-7.06, 3.53, 17.66], [-5.3, 5.3, 18.41], [-7.06, 3.53, 20.23], [-5.29, 5.3, 20.92], [-7.05, 3.54, 21.74], [-5.29, 5.29, 23.66], [-7.08, 3.53, 24.24], [-5.3, 5.28, 25.18], [-7.07, 3.52, 6.93], [-5.3, 8.82, 7.72], [-7.07, 3.53, 8.43], [-5.31, 8.83, 10.28], [-7.07, 7.06, 11.03], [-5.3, 8.83, 11.77], [-7.06, 7.06, 13.59], [-5.3, 8.83, 14.34], [-7.06, 7.06, 15.09], [-5.3, 8.83, 16.91], [-7.06, 7.06, 17.66], [-5.3, 8.83, 18.41], [-7.06, 7.06, 20.23], [-5.29, 8.83, 20.93], [-7.05, 7.06, 21.72], [-5.29, 8.83, 23.62], [-7.06, 7.07, 24.11], [-5.32, 8.79, 25.15], [-0.0, 7.06, 6.93], [-1.77, 5.29, 7.72], [-0.0, 7.06, 8.43], [-1.78, 5.3, 10.28], [-3.54, 3.53, 11.03], [-1.77, 5.3, 11.77], [-3.53, 3.53, 13.59], [-1.77, 5.3, 14.34], [-3.53, 3.53, 15.09], [-1.77, 5.3, 16.91], [-3.53, 3.53, 17.66], [-1.77, 5.3, 18.41], [-3.53, 3.53, 20.23], [-1.76, 5.3, 20.93], [-3.53, 3.52, 21.73], [-1.77, 5.3, 23.59], [-3.5, 3.54, 24.15], [-1.75, 5.3, 25.11], [-3.54, 3.52, 6.93], [-1.77, 8.82, 7.72], [-3.53, 3.53, 8.43], [-5.31, 1.77, 10.28], [-3.54, 7.06, 11.03], [-1.77, 8.83, 11.77], [-3.53, 7.06, 13.59], [-1.77, 8.83, 14.34], [-3.53, 7.06, 15.09], [-1.77, 8.83, 16.91], [-3.53, 7.06, 17.66], [-1.77, 8.83, 18.41], [-3.53, 7.06, 20.23], [-1.77, 8.83, 20.92], [-3.53, 7.06, 21.74], [-5.31, 1.78, 23.63], [-3.53, 7.07, 24.3], [-5.26, 1.81, 25.15], [-7.07, 7.06, 6.93], [-8.83, 5.29, 7.72], [-7.07, 7.06, 8.43], [-8.84, 5.3, 10.28], [3.53, 7.06, 11.03], [-8.83, 5.3, 11.77], [0.0, 0.0, 13.59], [-8.83, 5.3, 14.34], [0.0, 0.0, 15.09], [-8.83, 5.3, 16.91], [0.0, 0.0, 17.66], [-8.83, 5.3, 18.41], [0.0, 0.0, 20.23], [-8.84, 5.29, 20.93], [-7.06, 10.58, 21.73], [-8.83, 5.31, 23.6], [-10.57, 3.54, 24.24], [-8.79, 5.34, 25.12], [3.53, 7.06, 6.93], [1.76, 5.29, 7.72], [-7.07, 10.59, 8.43], [1.76, 5.3, 10.28], [-0.0, 3.53, 11.03], [1.77, 5.3, 11.77], [-0.0, 3.53, 13.59], [1.77, 5.3, 14.34], [-0.0, 3.53, 15.09], [1.77, 5.3, 16.91], [-0.0, 3.53, 17.66], [1.77, 5.3, 18.41], [-0.0, 3.53, 20.23], [1.76, 5.3, 20.91], [0.01, 3.53, 21.74], [1.76, 5.31, 23.66], [-0.0, 3.53, 24.3], [1.8, 5.32, 25.18], [-0.0, 3.52, 6.93], [-1.77, 1.76, 7.72], [-0.0, 3.53, 8.43], [-1.78, 1.77, 10.28], [-0.0, 7.06, 11.03], [-1.77, 1.77, 11.77], [-0.0, 7.06, 13.59], [-1.77, 1.77, 14.34], [-0.0, 7.06, 15.09], [-1.77, 1.77, 16.91], [-0.0, 7.06, 17.66], [-1.77, 1.77, 18.41], [-0.0, 7.06, 20.23], [-1.75, 1.77, 20.92], [0.01, 7.07, 21.73], [-1.75, 1.76, 23.63], [-0.03, 7.06, 24.15], [-1.79, 1.73, 25.15], [0.68, 7.02, 50.67], [-0.79, 1.15, 48.56], [-1.43, 8.18, 48.54], [-1.19, 5.84, 47.0], [-2.93, 2.32, 47.02], [0.82, 7.03, 45.47], [-0.94, 3.49, 45.45], [-1.25, 8.21, 43.09], [-0.66, 1.14, 43.09], [-2.84, 2.32, 40.66], [-1.07, 5.85, 40.66], [-0.86, 3.5, 39.13], [0.91, 7.03, 39.13], [-1.23, 8.21, 37.59], [-0.65, 1.14, 37.59], [-1.05, 5.85, 35.16], [-2.82, 2.32, 35.16], [1.01, 7.03, 32.84], [-0.75, 3.5, 32.86], [-0.51, 1.16, 31.28], [-1.14, 8.21, 31.25], [-0.9, 5.85, 29.76], [-2.63, 2.34, 29.79], [1.21, 7.04, 27.56], [-5.21, 3.49, 50.67], [-3.15, 4.68, 48.56], [-7.31, 4.65, 48.54], [-3.54, 9.37, 47.0], [-5.28, 5.86, 47.02], [-5.06, 3.49, 45.47], [-3.29, 7.03, 45.45], [-7.14, 4.67, 43.09], [-3.02, 4.67, 43.09], [-5.19, 5.85, 40.66], [-3.43, 9.38, 40.66], [-3.21, 7.03, 39.13], [-4.98, 3.5, 39.13], [-7.12, 4.68, 37.59], [-3.0, 4.68, 37.59], [-6.94, 2.32, 35.16], [-5.17, 5.85, 35.16], [-4.88, 3.5, 32.84], [-3.11, 7.03, 32.86], [-2.87, 4.69, 31.28], [-7.02, 4.67, 31.25], [-6.79, 2.31, 29.75], [-4.98, 5.87, 29.79], [-4.71, 3.49, 27.56], [-7.56, 7.02, 50.67], [-5.5, 8.21, 48.56], [0.93, 4.65, 48.54], [-9.43, 5.84, 47.0], [-7.64, 9.39, 47.02], [-7.42, 7.03, 45.47], [-9.18, 3.49, 45.45], [1.1, 4.67, 43.09], [-5.37, 8.21, 43.09], [-7.55, 9.38, 40.66], [-9.31, 5.85, 40.66], [-9.1, 3.5, 39.13], [-7.33, 7.03, 39.13], [1.12, 4.68, 37.59], [-5.35, 8.21, 37.59], [-9.3, 5.85, 35.16], [-7.53, 9.38, 35.16], [-7.23, 7.03, 32.84], [-9.0, 3.5, 32.86], [-5.22, 8.22, 31.28], [1.22, 4.67, 31.25], [-9.13, 5.85, 29.76], [-7.33, 9.4, 29.78], [-7.03, 7.05, 27.54]], "relaxed_positions_A": [[-3.54, 7.06, 6.93], [-5.3, 5.29, 7.72], [-3.53, 7.06, 8.43], [-5.31, 5.3, 10.28], [-7.07, 3.53, 11.03], [-5.3, 5.3, 11.77], [-7.06, 3.53, 13.59], [-5.3, 5.3, 14.34], [-7.06, 3.53, 15.09], [-5.3, 5.3, 16.91], [-7.06, 3.53, 17.66], [-5.3, 5.3, 18.41], [-7.06, 3.53, 20.23], [-5.29, 5.3, 20.98], [-7.05, 3.55, 21.72], [-5.29, 5.3, 23.59], [-7.08, 3.52, 24.29], [-5.31, 5.28, 25.1], [-7.07, 3.52, 6.93], [-5.3, 8.82, 7.72], [-7.07, 3.53, 8.43], [-5.31, 8.83, 10.28], [-7.07, 7.06, 11.03], [-5.3, 8.83, 11.77], [-7.06, 7.06, 13.59], [-5.3, 8.83, 14.34], [-7.06, 7.06, 15.09], [-5.3, 8.83, 16.91], [-7.06, 7.06, 17.66], [-5.3, 8.83, 18.41], [-7.06, 7.06, 20.23], [-5.29, 8.83, 20.99], [-7.06, 7.06, 21.71], [-5.29, 8.82, 23.55], [-7.06, 7.06, 24.14], [-5.32, 8.8, 25.05], [-0.0, 7.06, 6.93], [-1.77, 5.29, 7.72], [-0.0, 7.06, 8.43], [-1.78, 5.3, 10.28], [-3.54, 3.53, 11.03], [-1.77, 5.3, 11.77], [-3.53, 3.53, 13.59], [-1.77, 5.3, 14.34], [-3.53, 3.53, 15.09], [-1.77, 5.3, 16.91], [-3.53, 3.53, 17.66], [-1.77, 5.3, 18.41], [-3.53, 3.53, 20.23], [-1.76, 5.3, 20.99], [-3.54, 3.52, 21.71], [-1.77, 5.3, 23.54], [-3.51, 3.54, 24.18], [-1.76, 5.3, 25.04], [-3.54, 3.52, 6.93], [-1.77, 8.82, 7.72], [-3.53, 3.53, 8.43], [-5.31, 1.77, 10.28], [-3.54, 7.06, 11.03], [-1.77, 8.83, 11.77], [-3.53, 7.06, 13.59], [-1.77, 8.83, 14.34], [-3.53, 7.06, 15.09], [-1.77, 8.83, 16.91], [-3.53, 7.06, 17.66], [-1.77, 8.83, 18.41], [-3.53, 7.06, 20.23], [-1.78, 8.82, 20.98], [-3.53, 7.06, 21.72], [-5.31, 1.76, 23.57], [-3.52, 7.06, 24.4], [-5.26, 1.81, 25.07], [-7.07, 7.06, 6.93], [-8.83, 5.29, 7.72], [-7.07, 7.06, 8.43], [-8.84, 5.3, 10.28], [3.53, 7.06, 11.03], [-8.83, 5.3, 11.77], [0.0, 0.0, 13.59], [-8.83, 5.3, 14.34], [0.0, 0.0, 15.09], [-8.83, 5.3, 16.91], [0.0, 0.0, 17.66], [-8.83, 5.3, 18.41], [0.0, 0.0, 20.23], [-8.84, 5.3, 20.99], [-7.07, 10.58, 21.72], [-8.83, 5.3, 23.55], [-10.57, 3.54, 24.28], [-8.79, 5.32, 25.05], [3.53, 7.06, 6.93], [1.76, 5.29, 7.72], [-7.07, 10.59, 8.43], [1.76, 5.3, 10.28], [-0.0, 3.53, 11.03], [1.77, 5.3, 11.77], [0.0, 3.53, 13.59], [1.77, 5.3, 14.34], [0.0, 3.53, 15.09], [1.77, 5.3, 16.91], [0.0, 3.53, 17.66], [1.77, 5.3, 18.41], [0.0, 3.53, 20.23], [1.76, 5.3, 20.98], [0.01, 3.54, 21.72], [1.76, 5.29, 23.59], [-0.0, 3.53, 24.4], [1.78, 5.32, 25.1], [-0.0, 3.52, 6.93], [-1.77, 1.76, 7.72], [-0.0, 3.53, 8.43], [-1.78, 1.77, 10.28], [-0.0, 7.06, 11.03], [-1.77, 1.77, 11.77], [0.0, 7.06, 13.59], [-1.77, 1.77, 14.34], [0.0, 7.06, 15.09], [-1.77, 1.77, 16.91], [0.0, 7.06, 17.66], [-1.77, 1.77, 18.41], [0.0, 7.06, 20.23], [-1.75, 1.77, 20.98], [0.01, 7.08, 21.71], [-1.74, 1.77, 23.57], [-0.02, 7.06, 24.18], [-1.8, 1.72, 25.07], [0.68, 7.03, 50.66], [-0.79, 1.15, 48.55], [-1.43, 8.19, 48.53], [-1.19, 5.84, 46.98], [-2.93, 2.33, 47.01], [0.82, 7.03, 45.45], [-0.94, 3.5, 45.44], [-1.25, 8.21, 43.08], [-0.66, 1.14, 43.08], [-2.84, 2.32, 40.64], [-1.07, 5.85, 40.64], [-0.86, 3.5, 39.11], [0.91, 7.03, 39.11], [-1.23, 8.21, 37.58], [-0.65, 1.15, 37.58], [-1.05, 5.85, 35.15], [-2.82, 2.32, 35.15], [1.0, 7.03, 32.72], [-0.76, 3.51, 32.75], [-0.51, 1.16, 31.24], [-1.14, 8.2, 31.18], [-0.91, 5.85, 29.65], [-2.62, 2.35, 29.71], [1.22, 7.06, 27.62], [-5.21, 3.5, 50.66], [-3.15, 4.68, 48.55], [-7.31, 4.65, 48.53], [-3.54, 9.37, 46.98], [-5.28, 5.86, 47.01], [-5.06, 3.5, 45.45], [-3.3, 7.03, 45.44], [-7.14, 4.68, 43.08], [-3.02, 4.68, 43.08], [-5.19, 5.85, 40.64], [-3.43, 9.38, 40.64], [-3.21, 7.03, 39.11], [-4.98, 3.5, 39.11], [-7.12, 4.68, 37.58], [-3.0, 4.68, 37.58], [-6.94, 2.32, 35.15], [-5.18, 5.85, 35.15], [-4.89, 3.5, 32.72], [-3.11, 7.04, 32.75], [-2.87, 4.69, 31.23], [-7.03, 4.67, 31.18], [-6.81, 2.31, 29.65], [-4.97, 5.88, 29.7], [-4.7, 3.5, 27.62], [-7.56, 7.03, 50.66], [-5.5, 8.22, 48.55], [0.93, 4.65, 48.53], [-9.43, 5.84, 46.98], [-7.64, 9.39, 47.01], [-7.42, 7.03, 45.45], [-9.18, 3.5, 45.44], [1.1, 4.68, 43.08], [-5.37, 8.21, 43.08], [-7.55, 9.38, 40.64], [-9.31, 5.85, 40.64], [-9.1, 3.5, 39.11], [-7.33, 7.03, 39.11], [1.12, 4.68, 37.58], [-5.35, 8.21, 37.58], [-9.3, 5.85, 35.15], [-7.53, 9.38, 35.15], [-7.24, 7.03, 32.72], [-9.0, 3.51, 32.75], [-5.22, 8.22, 31.24], [1.21, 4.67, 31.18], [-9.16, 5.85, 29.65], [-7.33, 9.41, 29.72], [-7.04, 7.06, 27.61]], "largest_force_eV_per_A": 0.051}, "notes_on_the_results": {"warnings": ["Alone, the slab of RbLuSe₂ has states deep in its gap, as a face that isn't fully reconstructed does. Its bare levels, the dipole and the work may therefore be far from a real surface's, and so may the line-up where the crystals hardly bond."]}, "run_times": ["structure search with the learned potential PET-MAD and D3 (198 atoms): 267 s on 16 vCPUs (Intel Xeon).", "r²SCAN+rVV10 potentials and edges of a bulk crystal in our DFT code (3 atoms): 7 s on 16 vCPUs (Intel Xeon).", "HSE06 band edges of a bulk crystal in our DFT code (3 atoms): 8 s on 16 vCPUs (Intel Xeon).", "r²SCAN+rVV10 potentials and edges of a bulk crystal in our DFT code (4 atoms): 6 s on 16 vCPUs (AMD EPYC).", "HSE06 band edges of a bulk crystal in our DFT code (4 atoms): 39 s on 16 vCPUs (AMD EPYC).", "r²SCAN+rVV10 relaxation of a slab in our DFT code, 3 runs (72 to 198 atoms): 362 to 5,765 s each on 16 vCPUs (Intel Xeon).", "r²SCAN+rVV10 single point of a slab in our DFT code, 2 runs (72 to 198 atoms): 347 to 4,700 s each on 16 vCPUs (Intel Xeon).", "r²SCAN+rVV10 relaxation of a slab in our DFT code (126 atoms): 148 s on 16 vCPUs (Intel Xeon).", "r²SCAN+rVV10 single point of a slab in our DFT code (126 atoms): 203 s on 16 vCPUs (Intel Xeon)."]}